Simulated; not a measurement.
{"subject": "a clean grain boundary", "material": "NiAl (CsCl type)", "boundary": "Σ43 (335)[1-10] symmetric tilt boundary", "method": "Plane-wave PAW DFT in our DFT code, at 0 K, without vibrations or spin–orbit coupling. The cell is a periodic bicrystal of 108 atoms, with two equivalent boundaries about 12 Å apart. r²SCAN relaxed its atoms (to 0.01 eV/Å, from a shaken start in place of the program's test for saddles) and its third vector, with the other two held at r²SCAN's bulk lattice. The boundary's energy is the bicrystal's excess over the perfect crystal, on the same k-points in the plane. The work of separation is the energy to part one boundary into two faces in 2 times its repeat, so it has no plastic work and no larger reconstruction. The faces are as the cut leaves them, and may keep part of the boundary. They may also be rough, or rebuild within that repeat as they relax. r²SCAN relaxed the faces on a coarser mesh, and their energy is on one as fine as the bicrystal's. Wherever its k-points in the plane aren't the bicrystal's, the work counts from a further single point of the bicrystal on them. The values in PBEsol and RPBE are single points on r²SCAN's structures, scaled evenly to each method's own bulk volume. The bicrystal's mesh has 66 k-points, a Gaussian smearing of 0.15 eV is extrapolated to none, and the smooth cutoff's middle is 480 eV in r²SCAN, 450 eV in PBEsol and 450 eV in RPBE. The search for lower electronic states was on for these energies.", "search": "Potentials only proposed the structures. 3,015 trials, many with annealing, varied the grains' slide and the boundary's number of atoms, in repeats of up to 2 coincidence cells, at the crystal's own composition. Most ran on the learned potential NEP89, and the learned potential PET-MAD ranked the best. The first two searches, which were independent, ended on the same energy. r²SCAN relaxed 4 candidates, and this is the lowest that ended soundly, or the simplest within 0.003 J/m² plus 0.7% of it. The cut is the weaker in r²SCAN of the two weakest that the potential found in 767 trials, in the boundary's own repeat and a larger one. It tried flat and wavy cuts, and others from annealing which side each atom goes to, on a fitted count of broken bonds.", "lab_check": "Our energies of conducting compounds' boundaries have no lab check, as we found no usable measurement.", "our_tests": "These are of samples from all our crystals. Of 62 boundaries searched again, about three times as long and from other seeds, 4 fell by 3 to 5% in energy and no other by over 1%. In 30, grains 1.7 times as thick changed the energy by 1.3% on average (at most 6.5%), and the excess volume by 0.03 Å (10% of its mean). Relaxing 13 again, with no symmetry and the program's own tolerances and test for saddles, left 12 within 0.5%, while one grain of the other transformed. On six, VASP's r²SCAN was within 3% of our DFT code's in the work of separation, and in the energy within 4%, or 0.003 J/m² for a twin of 0.02.", "doubts": ["Its work of separation is an upper bound, as a larger repeat or a further search may find a weaker cut.", "Some of these results are doubtful; see the notes after them."], "geometry": {"relation": "The upper grain is the lower one turned by 180° about the boundary's normal.", "disorientation_deg": 60.8, "lower_grain's_directions": {"x": "[1-10]", "y": "[55-6]"}, "r²SCAN_lattice_constants_A": [2.864, 2.864, 2.864], "in_series": ["symmetric tilt about [1-10], at 80.6° (the tilt angle, which is 0° on (001))"]}, "boundary_energy_J_m2": {"r²SCAN": 0.973, "PBEsol": 0.905, "RPBE": 0.806}, "work_of_separation_J_m2": {"r²SCAN": 3.6, "PBEsol": 3.72, "RPBE": 2.9}, "agreement": "The methods agree on the sign of the boundary's energy, and span 17% of r²SCAN's value. The methods agree on the sign of the work of separation, and span 23% of r²SCAN's value.", "r²SCAN_plain_faces": {"about": "r²SCAN relaxed the perfect crystal's slab, 14 Å thick or more and in its smallest repeat, at the flat cut on this plane that the potential found weakest. Where the grains' planes differ, it's the mean of their two slabs. The work to those faces is the work of that cleaving less the boundary's energy.", "work_of_cleaving_the_perfect_crystal_J_m2": 4.4, "work_of_separation_to_those_faces_J_m2": 3.43}, "r²SCAN_form": {"about": "A bond joins unlike atoms within 3.1 Å, so any between like atoms go uncounted. An atom is disturbed if its nearest shells, of twelve or more atoms, lie, as a root mean square, over a tenth of the shortest bond from their places in either grain. A hole's radius is the distance from its middle to the nearest nucleus. Counts are for one boundary.", "excess_volume_A3_per_A2": 0.25, "repeat_in_coincidence_cells": 1, "repeat's_area_A2": 53.8, "the_boundary's_plane_is": "no mirror or glide plane", "disturbed_atoms_per_nm2": 42.8, "net_bonds_missing_per_nm2": 16.7, "bonds_cut_in_separation_per_nm2": 32.5, "shortest_distances_A": {"bicrystal": {"Al–Al": 2.63, "Al–Ni": 2.26, "Ni–Ni": 2.36}, "bulk": {"Al–Al": 2.86, "Al–Ni": 2.48, "Ni–Ni": 2.86}}, "roomiest_hole's_radius_A": {"bicrystal": 2.02, "bulk": 1.6}}, "r²SCAN_sites": {"about": "The 12 most disturbed of the boundary's unlike sites, and then the bulk's.", "columns": ["element", "height_over_the_boundary_A", "in_each_repeat", "bonds", "shortest_bond_A", "mean_bond_A", "voronoi_volume_A3"], "rows": [["Ni", 0.57, 1, 6, 2.26, 2.47, 11.5], ["Ni", -0.47, 1, 9, 2.47, 2.61, 13.2], ["Al", -0.65, 1, 8, 2.45, 2.54, 12.7], ["Ni", -0.67, 1, 8, 2.42, 2.53, 12.3], ["Al", -0.65, 1, 8, 2.32, 2.49, 11.9], ["Al", -0.16, 1, 6, 2.32, 2.44, 13.1], ["Ni", 2.82, 1, 7, 2.34, 2.46, 11.2], ["Al", 2.05, 1, 7, 2.36, 2.54, 13.8], ["Ni", -0.76, 1, 6, 2.32, 2.36, 11.0], ["Al", 1.58, 1, 9, 2.35, 2.52, 12.2], ["Ni", 0.58, 1, 6, 2.42, 2.5, 11.7], ["Al", 0.79, 1, 6, 2.43, 2.51, 13.0], ["Ni", "bulk", null, 8, 2.48, 2.48, 11.7], ["Al", "bulk", null, 8, 2.48, 2.48, 11.7]]}, "r²SCAN_other_forms": [{"repeat_in_coincidence_cells": 1, "boundary_energy_J_m2": 1.002, "excess_volume_A3_per_A2": 0.26}, {"repeat_in_coincidence_cells": 1, "boundary_energy_J_m2": 1.013, "excess_volume_A3_per_A2": 0.3}], "r²SCAN_structure": {"about": "The relaxed bicrystal, in Cartesian Å. One boundary lies at z = 12.04, and the other at about 0.", "cell": [[4.05, 0.0, 0.0], [2.025, 13.279, 0.0], [0.0, 0.0, 24.088]], "atoms": ["Ni 3.04 0.41 0.57", "Ni 3.04 2.84 0.58", "Ni 3.04 7.71 0.62", "Al 3.04 5.28 0.67", "Al 3.04 10.15 0.79", "Al 1.01 1.85 1.58", "Ni 1.01 4.38 1.76", "Al 5.06 6.87 1.78", "Ni 5.06 9.34 1.85", "Al 5.06 11.86 2.05", "Ni 3.04 1.12 2.82", "Al 3.04 3.51 2.91", "Ni 3.04 5.98 2.97", "Al 3.04 8.40 3.01", "Ni 3.04 10.86 3.22", "Al 1.01 0.04 3.59", "Ni 1.01 2.52 4.01", "Al 1.01 5.01 4.14", "Ni 5.06 7.47 4.19", "Al 5.06 9.93 4.29", "Ni 5.06 12.39 4.53", "Al 3.04 1.64 5.11", "Ni 3.04 4.08 5.33", "Al 3.04 6.54 5.37", "Ni 3.04 9.00 5.42", "Al 3.04 11.46 5.63", "Ni 1.01 0.66 6.05", "Al 1.01 3.15 6.43", "Ni 1.01 5.61 6.53", "Al 5.06 8.07 6.61", "Ni 5.06 10.54 6.65", "Al 5.06 12.98 6.98", "Ni 3.04 2.20 7.54", "Al 3.04 4.64 7.74", "Ni 3.04 7.10 7.75", "Al 3.04 9.57 7.82", "Ni 3.04 12.08 8.01", "Al 1.01 1.29 8.51", "Al 1.01 6.17 8.96", "Ni 1.01 3.71 8.98", "Al 5.06 11.07 9.02", "Ni 5.06 8.62 9.05", "Ni 3.04 0.24 9.33", "Al 3.04 2.73 10.02", "Al 3.04 7.73 10.09", "Ni 3.04 5.27 10.09", "Ni 3.04 10.22 10.14", "Al 3.04 12.65 10.37", "Ni 5.06 11.71 11.28", "Ni 5.06 6.96 11.37", "Al 5.06 9.39 11.40", "Al 1.01 4.51 11.40", "Ni 1.01 2.05 11.57", "Al 3.04 0.67 11.88", "Ni 3.04 12.87 12.62", "Ni 3.04 10.44 12.62", "Ni 3.04 5.57 12.66", "Al 3.04 8.00 12.72", "Al 3.04 3.12 12.83", "Al 5.06 11.43 13.62", "Ni 5.06 8.90 13.80", "Al 1.01 6.41 13.82", "Ni 1.01 3.94 13.90", "Al 1.01 1.42 14.10", "Ni 3.04 12.16 14.87", "Al 3.04 9.77 14.95", "Ni 3.04 7.30 15.01", "Al 3.04 4.88 15.06", "Ni 3.04 2.42 15.26", "Al 5.06 13.24 15.63", "Ni 5.06 10.76 16.05", "Al 5.06 8.27 16.18", "Ni 1.01 5.80 16.24", "Al 1.01 3.35 16.33", "Ni 1.01 0.88 16.57", "Al 3.04 11.64 17.15", "Ni 3.04 9.20 17.37", "Al 3.04 6.74 17.41", "Ni 3.04 4.28 17.46", "Al 3.04 1.82 17.68", "Ni 5.06 12.62 18.09", "Al 5.06 10.13 18.48", "Ni 5.06 7.67 18.57", "Al 1.01 5.21 18.65", "Ni 1.01 2.74 18.70", "Al 1.01 0.30 19.02", "Ni 3.04 11.08 19.58", "Al 3.04 8.64 19.78", "Ni 3.04 6.18 19.80", "Al 3.04 3.70 19.86", "Ni 3.04 1.19 20.05", "Al 5.06 11.99 20.55", "Al 5.06 7.11 21.00", "Ni 5.06 9.57 21.02", "Al 1.01 2.21 21.06", "Ni 1.01 4.66 21.09", "Ni 3.04 13.04 21.38", "Al 3.04 10.55 22.06", "Al 3.04 5.55 22.13", "Ni 3.04 8.01 22.13", "Ni 3.04 3.06 22.18", "Al 3.04 0.63 22.41", "Ni 1.01 1.57 23.33", "Ni 1.01 6.31 23.42", "Al 1.01 3.89 23.44", "Al 5.06 8.77 23.44", "Ni 5.06 11.23 23.62", "Al 3.04 12.61 23.92"]}, "notes_on_the_results": {"doubts": ["Few or none of the search's random starts led straight to this form, so a lower one may well exist.", "The grains are distorted even in their middles (an atom's neighbours lie up to 0.19 Å from their places), so the two boundaries interact. ", "Its other forms may differ from it only in their grains' thickness."]}, "run_times": ["search for the boundary's low forms, on the learned potential NEP89 (in LAMMPS) and the learned potential PET-MAD, 4 runs: 1,226 to 1,724 s each on 16 vCPUs (AMD EPYC, Intel Xeon).", "r²SCAN relaxation of the bulk, in our DFT code (2 atoms): 13 s on 16 vCPUs (AMD EPYC).", "r²SCAN relaxation of one form of the boundary, with single points of it and of the perfect crystal, in our DFT code, 3 runs (108 to 116 atoms): 241 to 410 s each on 16 vCPUs (AMD EPYC).", "r²SCAN relaxation of one form of the boundary, with single points of it and of the perfect crystal, in our DFT code (216 atoms): 591 s on 32 vCPUs (Intel Xeon).", "r²SCAN single points of the bicrystal and the perfect crystal, in our DFT code, 3 runs (108 to 116 atoms): 767 to 1,094 s each on 32 vCPUs (AMD EPYC, Intel Xeon).", "search for the weakest cut, on the learned potential PET-MAD, 2 runs (108 to 216 atoms): 82 to 103 s each on 16 vCPUs (AMD EPYC).", "r²SCAN relaxation and single point of the cleaved cell, in our DFT code, 2 runs (108 atoms): 969 to 1,493 s each on 32 vCPUs (AMD EPYC, Intel Xeon).", "search for the weakest cut, by annealing on broken bonds and then on the learned potential PET-MAD, 2 runs (108 to 216 atoms): 190 to 245 s each on 16 vCPUs (AMD EPYC).", "r²SCAN relaxation and single point of the cleaved cell, in our DFT code, 3 runs (66 to 216 atoms): 31 to 97 s each on one H100.", "r²SCAN single point of the bicrystal, on the k-points of its wider cleaved cell, in our DFT code (108 atoms): 45 s on one H100.", "PBEsol relaxation of the bulk, in our DFT code (2 atoms): 12 s on 16 vCPUs (AMD EPYC).", "PBEsol single points of the bicrystal and the perfect crystal, in our DFT code (108 atoms): 615 s on 16 vCPUs (AMD EPYC).", "PBEsol single point of the cleaved cell, in our DFT code (216 atoms): 37 s on one H100.", "PBEsol single point of the bicrystal, on the k-points of its wider cleaved cell, in our DFT code (108 atoms): 20 s on one H100.", "RPBE relaxation of the bulk, in our DFT code (2 atoms): 17 s on 16 vCPUs (AMD EPYC).", "RPBE single points of the bicrystal and the perfect crystal, in our DFT code (108 atoms): 582 s on 16 vCPUs (AMD EPYC).", "RPBE single point of the cleaved cell, in our DFT code (216 atoms): 38 s on one H100.", "RPBE single point of the bicrystal, on the k-points of its wider cleaved cell, in our DFT code (108 atoms): 23 s on one H100.", "search for the perfect crystal's weakest flat cut, on the learned potential PET-MAD (66 atoms): 24 s on 8 vCPUs (AMD EPYC)."]}